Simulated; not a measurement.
{"material": "I4/mcm SrS₂(001) on F-43m CdSe(100)", "family": "junctions of semiconductors and insulators", "design": {"substrate": "CdSe F-43m", "film": "SrS2", "fit": 1}, "method": "One abrupt interface between two stoichiometric slabs in vacuum, at 0 K, with the film strained to the substrate. Indices are on the axes of each space group's standard setting. Each crystal was relaxed beforehand in r²SCAN+rVV10 in VASP. The learned potential PET-MAD ranked its faces and endings, and with D3 chose the arrangement, and but for magnetic metals and some other magnets set the film's thinning and inner displacements and each slab's far face, which DFT holds as they are. r²SCAN+rVV10 in our DFT code (PAW, 480 eV, dipole correction) relaxed up to 6 Å on each side of the interface, and the same atoms of each slab alone, for up to three pairs of endings. The values are those of the pair with the highest work of separation less the cost of its two cuts, which is the potential's less what the bare slabs gain in DFT. Band edges are those of the unstrained bulk crystals in HSE06, plus any spin–orbit shift from r²SCAN in VASP, lined up by the atoms' potentials in each slab's middle, and followed to the interface along any field there.", "check_against_measurements": {"summary": "The valence offsets were compared with published measurements on 103 pairs, whatever face was measured, and the conduction offsets on 40, many of them derived from measured gaps. They were 0.91 and 0.93 eV off (root mean square). Half of the valence offsets were within 0.38 eV, but 19 missed by over 1 eV, and the worst by 3.9 eV. Sorted afterwards, those with a face that is said to be made neutral by a partly filled plane, or with a warning of a field, did no better than predicting no change, and those with a gap of over 6 eV were about 1.2 eV off. The work and the dipole are unchecked. About a fifth of the library was added after this comparison: most of its magnets, ordered alloys and semimetals, every crystal of over 24 atoms, and those with Pr, Nd or a noble gas.", "properties": {"valence offset": {"bar": "missed, with a mean error in a change of 0.92 eV, against a bar of 0.35 and 1.76 for predicting no change", "least_change_taken_as_resolved": "0.95 eV"}, "conduction offset": {"bar": "missed, with a mean error in a change of 0.70 eV, against a bar of 0.35 and 1.42 for predicting no change", "least_change_taken_as_resolved": "0.95 eV"}}}, "known_limit": "Our DFT code often warns that a k-mesh, which is shifted off Γ, lacks the crystal's symmetry. For 107 bulk crystals with that warning, the HSE06 gaps were within 0.1 eV of VASP's. Its effect on the slabs is untested.", "warnings": ["Nothing tests how far the two crystals would react in time, or whether this interface could be grown. Other faces, endings or oxygen contents can give very different values."], "caution": "Some of these results are doubtful; see the notes after them.", "substrate": {"formula": "CdSe", "space_group": "F-43m", "lattice_lengths_A": [6.111, 6.111, 6.111], "face": "(100)", "cells_in_the_ending": 2, "outer_planes_before_relaxing": "Se, Cd₂ at 1.5 Å", "on_the_relaxed_bare_face": "each element's outermost atom lies at a depth of 0.0 Å for Se and 1.9 Å for Cd", "hse06_gap_eV": 1.39, "r2scan_rvv10_gap_without_spin_orbit_coupling_eV": 1.01, "spin_orbit_coupling_included": true, "bare_ionisation_energy_eV": 7.13, "bare_electron_affinity_eV": 5.74}, "film": {"formula": "SrS2", "space_group": "I4/mcm", "lattice_lengths_A": [6.103, 6.103, 7.635], "face": "(001)", "cells_in_the_ending": 1, "outer_planes_before_relaxing": "S₂, Sr₂ at 1.9 Å (the cut goes through a plane of S₄, and leaves it partly filled, with S₂)", "on_the_relaxed_bare_face": "each element's outermost atom lies at a depth of 0.0 Å for S and 1.6 Å for Sr", "note": "The lattice lengths are the unstrained crystal's, and the bare levels the strained film's.", "hse06_gap_eV": 2.38, "r2scan_rvv10_gap_without_spin_orbit_coupling_eV": 1.68, "spin_orbit_coupling_included": true, "bare_ionisation_energy_eV": 6.39, "bare_electron_affinity_eV": 4.02}, "fit": "1 cell of SrS₂(001) on 2 of CdSe(100), with [100] along [001], in 37.3 Å² and 62 atoms; the film is strained by +0.1% and +0.1% in the plane and +0.0% along its normal", "values": {"valence_offset_eV": 1.05, "conduction_offset_eV": 2.04, "work_of_separation_J_per_m2": 1.52, "shortest_distance_across_A": 2.52, "interface_dipole_eV": 0.32, "alignment": "staggered (type II), with the lower conduction edge in CdSe and the higher valence edge in SrS₂"}, "standard_errors": {"valence_offset_eV": 0.2, "conduction_offset_eV": 0.2, "interface_dipole_eV": 0.2}, "definitions": {"valence_offset_eV": "The film's valence edge less the substrate's.", "conduction_offset_eV": "The film's conduction edge less the substrate's.", "work_of_separation_J_per_m2": "The energy to part the interface into two relaxed slabs, with the film still strained.", "shortest_distance_across_A": "The shortest distance between an atom of the substrate and one of the film.", "interface_dipole_eV": "How far joining raises the film's levels against the substrate's, from where a common vacuum level puts them.", "standard_errors": "Rough allowances for tied endings, a field in a slab, charge in r²SCAN's bands or a semimetal's gap on the k-mesh. They aren't statistical, and leave out the method's own error."}, "search": ["the learned potential PET-MAD, with D3's dispersion, relaxed 32 placings of 2 pairs of endings, and has a work of separation of 1.45 J/m² for this one", "CdSe(100) is made neutral by a partly filled outer plane, and ends, before relaxing and in 2 cells of its face, in Se, Cd₂ at 1.5 Å", "SrS₂ ends, before relaxing and in one cell of its face, in S₂, Sr₂ at 1.9 Å (the cut goes through a plane of S₄, and leaves it partly filled, with S₂)"], "other_endings": ["in the same DFT with CdSe ending in Cd, Se₂ at 1.5 Å, which ranks 0.83 J/m² behind: valence offset −0.97 eV, conduction offset +0.02 eV, dipole −0.41 eV and work of separation 0.41 J/m², with a bare ionisation energy of 5.83 eV for CdSe and S–Cd nearest across (its joined cell's furthest atom, of Cd, moved 1.25 Å; less sure, for a rearranged joined cell and a rearranged bare slab)"], "bonding": "shortest distance across 2.52 Å (S–Cd, the film's atom first); contacts within 1.17 times their covalent radii and 0.7 Å of both atoms' shortest: S–Cd 5.4 per nm² at 2.52 Å, Sr–Se 10.7 per nm² at 3.49–3.51 Å", "structure": {"cell_A": [[4.321, 4.321, 0.0], [-4.321, 4.321, 0.0], [0.0, 0.0, 57.6]], "symbols": "Se Cd Cd Se Se Cd Cd Se Se Cd Cd Se Se Cd Cd Se Se Cd Cd Se Se Cd Cd Se Se Cd Cd Se Se Cd Cd Se S S Sr Sr S S S S Sr Sr S S S S Sr Sr S S S S Sr Sr S S S S Sr Sr S S", "substrate_atoms": 32, "positions_from_the_learned_potential_A": [[2.14, 4.31, 6.93], [2.16, 2.68, 8.81], [2.16, 5.97, 8.8], [-0.01, 2.16, 10.26], [-0.0, 6.48, 10.26], [-4.3, 4.32, 11.8], [-0.02, 4.33, 11.81], [2.16, 4.32, 13.32], [-2.16, 4.32, 13.32], [2.16, 2.16, 14.85], [-2.16, 2.16, 14.85], [-0.0, 2.16, 16.38], [0.0, 6.48, 16.38], [-4.32, 4.32, 17.91], [0.0, 4.32, 17.91], [2.16, 4.32, 19.44], [-2.16, 4.32, 19.44], [-2.16, 6.48, 20.96], [-2.16, 2.16, 20.96], [0.0, 2.16, 22.49], [0.0, 6.48, 22.49], [-4.32, 4.32, 24.02], [0.0, 4.32, 24.02], [2.16, 4.32, 25.55], [-2.16, 4.32, 25.55], [2.16, 2.18, 27.07], [2.17, 6.46, 27.07], [0.0, 2.16, 28.6], [0.0, 6.48, 28.6], [-3.96, 4.32, 30.08], [-0.36, 4.32, 30.07], [-2.16, 4.31, 32.06], [2.17, 5.35, 50.67], [2.16, 3.26, 50.67], [0.0, 6.46, 49.06], [0.0, 2.13, 49.04], [-2.15, 5.35, 47.2], [-2.17, 3.24, 47.2], [1.11, 4.3, 47.1], [3.22, 4.29, 47.1], [0.0, 2.13, 45.24], [0.0, 6.46, 45.22], [2.19, 5.35, 43.32], [2.14, 3.24, 43.32], [-3.21, 4.32, 43.32], [-1.11, 4.27, 43.32], [0.0, 6.45, 41.42], [0.0, 2.13, 41.4], [-2.13, 5.35, 39.5], [-2.18, 3.24, 39.5], [1.11, 4.32, 39.5], [3.21, 4.27, 39.5], [0.0, 2.13, 37.61], [0.0, 6.46, 37.58], [2.17, 5.35, 35.69], [2.16, 3.24, 35.69], [-3.21, 4.3, 35.71], [-1.1, 4.29, 35.71], [0.0, 6.46, 33.74], [0.01, 2.14, 33.75], [1.13, 4.3, 32.13], [3.2, 4.3, 32.13]], "relaxed_positions_A": [[2.14, 4.31, 6.93], [2.16, 2.68, 8.81], [2.16, 5.97, 8.8], [-0.01, 2.16, 10.26], [-0.0, 6.48, 10.26], [-4.3, 4.32, 11.8], [-0.02, 4.33, 11.81], [2.16, 4.32, 13.32], [-2.16, 4.32, 13.32], [2.16, 2.16, 14.85], [-2.16, 2.16, 14.85], [0.0, 2.16, 16.38], [0.0, 6.48, 16.38], [-4.32, 4.32, 17.91], [0.0, 4.32, 17.91], [2.16, 4.32, 19.44], [-2.16, 4.32, 19.44], [-2.16, 6.48, 20.96], [-2.16, 2.16, 20.96], [0.0, 2.16, 22.49], [0.0, 6.48, 22.49], [-4.32, 4.32, 24.02], [0.0, 4.32, 24.02], [2.16, 4.32, 25.55], [-2.16, 4.32, 25.55], [2.16, 2.18, 27.07], [2.16, 6.46, 27.07], [0.0, 2.16, 28.6], [0.0, 6.48, 28.6], [-3.96, 4.32, 30.09], [-0.36, 4.32, 30.09], [-2.16, 4.31, 32.06], [2.17, 5.35, 50.68], [2.16, 3.26, 50.68], [0.0, 6.46, 49.07], [0.0, 2.14, 49.05], [-2.15, 5.35, 47.21], [-2.17, 3.25, 47.2], [1.11, 4.31, 47.11], [3.22, 4.29, 47.11], [0.0, 2.14, 45.25], [0.0, 6.46, 45.22], [2.19, 5.35, 43.33], [2.14, 3.25, 43.33], [-3.21, 4.32, 43.33], [-1.11, 4.28, 43.33], [0.0, 6.46, 41.43], [0.0, 2.14, 41.4], [-2.13, 5.35, 39.51], [-2.18, 3.25, 39.51], [1.11, 4.32, 39.51], [3.22, 4.28, 39.51], [0.0, 2.14, 37.61], [0.0, 6.46, 37.59], [2.17, 5.36, 35.69], [2.16, 3.24, 35.69], [-3.21, 4.31, 35.71], [-1.1, 4.29, 35.71], [0.0, 6.46, 33.77], [0.0, 2.14, 33.77], [1.12, 4.3, 32.13], [3.2, 4.3, 32.13]], "largest_force_eV_per_A": 0.016}, "notes_on_the_results": {"warnings": ["CdSe's bare levels, and so the dipole, are those of its partly filled plane, and may be far from a real surface's. So may the line-up, where the crystals hardly bond.", "SrS₂'s bare levels, and so the dipole, are those of its partly filled plane, and may be far from a real surface's. So may the line-up, where the crystals hardly bond.", "In r²SCAN's narrower gaps the two crystals' bands overlap, so charge that passes between them may make the offsets too small."]}, "run_times": ["structure search with the learned potential PET-MAD and D3 (62 atoms): 93 s on 16 vCPUs (Intel Xeon).", "r²SCAN+rVV10 potentials and edges of a bulk crystal in our DFT code, 2 runs (2 to 6 atoms): 5 to 6 s each on 16 vCPUs (AMD EPYC, Intel Xeon).", "HSE06 band edges of a bulk crystal in our DFT code, 2 runs (2 to 6 atoms): 10 to 11 s each on 16 vCPUs (AMD EPYC, Intel Xeon).", "r²SCAN+rVV10 relaxation of a slab in our DFT code, 5 runs (30 to 62 atoms): 30 to 266 s each on 16 vCPUs (AMD EPYC).", "r²SCAN+rVV10 single point of a slab in our DFT code, 5 runs (30 to 62 atoms): 14 to 121 s each on 16 vCPUs (AMD EPYC, Intel Xeon)."]}